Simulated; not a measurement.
{"series": "Adsorption of the compounds MEt3 on bare amorphous InGaZnO₄", "what_changes": "the central atom M", "about": "These values are gathered from the members' own records, and the series may have further members that aren't given here. A pair of members is compared in the methods that have both. The methods disagree on it if two put it in opposite orders, each by more than any stated margin, and it's otherwise too close to tell if one is within that margin. Signs are counted likewise. A percentage is null where the mean size is within the margin. Agreement between methods doesn't show that they're right.", "quantities": [{"quantity": "adsorption energy, in eV", "methods_and_checks": ["Plane-wave PAW DFT, with one adsorbate in a periodic slab's cell. A learned potential proposed the poses, r²SCAN+rVV10 relaxed the best, and the other functionals took its lowest structure, which they relaxed again on metals and left as it was elsewhere, so another form may be lower in them. Each value is for the lowest structure found in which the adsorbate stays whole, counted from the clean slab and the free adsorbate, and is negative for binding. A member that reacted in every start, or in effect in its lowest structure, is missing. Reactions weren't searched for and no barrier was calculated, so a member with no remark on a lower product may be only metastable too. Members can also differ in their cell, as each one's coverage shows, and unlike surfaces in their slab's thickness and in how fully they're ended."], "members": [{"member": "AlEt3", "note": "0.9 per nm²; Al bonded to the surface's O at 1.82 Å; counted from the monomer, though its vapour can be largely dimers; the search also met a lower product of a reaction, at -4.35 eV in r²SCAN+rVV10; its class is unchecked against measurements", "r²SCAN+rVV10": -2.79, "rev-vdW-DF2": -2.2, "RPBE-D3": -2.25, "HSE06-D3": -2.75, "ωB97M-V": -2.77}, {"member": "GaEt3", "note": "0.9 per nm²; Ga bonded to the surface's O at 1.94 Å, with 1 Ga–C bond much stretched; the search also met a lower product of a reaction, at -2.92 eV in r²SCAN+rVV10; its class is unchecked against measurements; its own record has a doubt", "r²SCAN+rVV10": -2.1, "rev-vdW-DF2": -1.56, "RPBE-D3": -1.61, "HSE06-D3": -2.02, "ωB97M-V": -2.05}, {"member": "InEt3", "note": "0.9 per nm²; In bonded to the surface's O at 2.25 Å; the search also met a lower product of a reaction, at -2.98 eV in r²SCAN+rVV10; its class is unchecked against measurements", "r²SCAN+rVV10": -2.09, "rev-vdW-DF2": -1.66, "RPBE-D3": -1.64, "HSE06-D3": -2.06, "ωB97M-V": -2.02}], "agreement": {"margin": 0.05, "all methods": {"on_each_member's_sign": {"agree": 3, "disagree": 0}, "on_each_pair's_order": {"agree": 2, "disagree": 0, "too_close_to_tell": 1}}, "rev-vdW-DF2 against r²SCAN+rVV10": {"on_each_member's_sign": {"agree": 3, "disagree": 0}, "on_each_pair's_order": {"agree": 2, "disagree": 0, "too_close_to_tell": 1}, "mean_difference": 0.52, "mean_absolute_difference_as_percent_of_the_mean_size": 22.3, "mean_absolute_difference_in_changes_between_members_as_percent_of_their_mean_size": 22.9}, "RPBE-D3 against r²SCAN+rVV10": {"on_each_member's_sign": {"agree": 3, "disagree": 0}, "on_each_pair's_order": {"agree": 2, "disagree": 0, "too_close_to_tell": 1}, "mean_difference": 0.493, "mean_absolute_difference_as_percent_of_the_mean_size": 21.2, "mean_absolute_difference_in_changes_between_members_as_percent_of_their_mean_size": 12.9}, "HSE06-D3 against r²SCAN+rVV10": {"on_each_member's_sign": {"agree": 3, "disagree": 0}, "on_each_pair's_order": {"agree": 2, "disagree": 0, "too_close_to_tell": 1}, "mean_difference": 0.05, "mean_absolute_difference_as_percent_of_the_mean_size": 2.1, "mean_absolute_difference_in_changes_between_members_as_percent_of_their_mean_size": 7.1}, "ωB97M-V against r²SCAN+rVV10": {"on_each_member's_sign": {"agree": 3, "disagree": 0}, "on_each_pair's_order": {"agree": 2, "disagree": 0, "too_close_to_tell": 1}, "mean_difference": 0.0467, "mean_absolute_difference_as_percent_of_the_mean_size": 2.0, "mean_absolute_difference_in_changes_between_members_as_percent_of_their_mean_size": 7.1}}}]}